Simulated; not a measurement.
{"material": "Pm-3m ScAl₃(110) on P-4m2 AlGaAs₂(100) [zincblende (110)]", "family": "metals on semiconductors and insulators", "design": {"substrate": "AlGaAs2", "film": "ScAl3", "fit": 1}, "method": "One abrupt interface between two stoichiometric slabs in vacuum, at 0 K, with the film strained to the substrate. Indices are on the axes of each space group's standard setting. Each crystal was relaxed beforehand in r²SCAN+rVV10 in VASP. The learned potential PET-MAD ranked its faces and endings, and with D3 chose the arrangement, and but for magnetic metals and some other magnets set the film's thinning and inner displacements and each slab's far face, which DFT holds as they are. r²SCAN+rVV10 in our DFT code (PAW, 480 eV, dipole correction) relaxed up to 6 Å on each side of the interface, and the same atoms of each slab alone, for up to three pairs of endings. The values are those of the pair with the highest work of separation less the cost of its two cuts, which is the potential's less what the bare slabs gain in DFT. Band edges are those of the unstrained bulk crystals in HSE06, plus any spin–orbit shift from r²SCAN in VASP, lined up by the atoms' potentials in each slab's middle, and followed to the interface along any field there.", "check_against_measurements": {"summary": "The barriers were compared with published measurements on 249 pairs, whatever face was measured and with a pair's two barriers related by its measured gap, and were 0.45 eV off for electrons and 0.53 for holes (root mean square), with the largest misses on wide gaps. Their differences between two substrates under one metal beat predicting none, though for electrons only narrowly without the gaps of over 5 eV, but those between two metals on one substrate didn't: they were 0.44 eV off against 0.38, though 70% of those measured at 0.2 eV or more had the right sign. The works were compared with those of 62 pairs, mostly from liquid drops on ceramics or glass and then raised by 28% (the median by which the solid metals' calculated surface energies exceed their liquids' measured surface tensions), and were 0.76 J/m² too high on average, most of all on nitrides, SiC and diamond, and their differences were worse than predicting none (1.04 against 0.54 J/m²). The dipole is unchecked. Where two metals' barriers were calculated to differ by 0.65 eV or more, the measured difference was typically a third of that, so a ranking of metals is the calculation's, and may not hold in real contacts. The 25 electron barriers that were calculated at 0.6 eV or less, with 1.5 eV or more for holes, were 0.5 eV too low on average. About a fifth of the library was added after this comparison: most of its magnets, ordered alloys and semimetals, every crystal of over 24 atoms, and those with Pr, Nd or a noble gas. Eleven electron barriers with those metals, seven of them Cr's, were then 0.77 eV off, or 0.43 without Cr on BN, which was 2.2 eV too low. Three more were stopped unfinished.", "properties": {"electron barrier": {"bar": "missed, with an error in a change of substrate of 0.63 eV, against a bar of 0.40 and 1.31 for predicting no change", "least_change_taken_as_resolved": "0.65 eV"}, "hole barrier": {"bar": "missed, with an error in a change of substrate of 0.80 eV, against a bar of 0.40 and 1.71 for predicting no change", "least_change_taken_as_resolved": "0.8 eV"}}, "failed": {"a barrier's change between two metals on one substrate": "an error of 0.44 eV, against a bar of 0.40 and 0.38 for predicting no change", "work of separation": "an error in a change of 1.04 J/m², against a bar of 0.45 and 0.54 for predicting no change"}}, "known_limit": "Against measurements of liquid metals on crystals with a gap, this method's works of separation did worse than predicting no change. They are those of ideal, clean faces, and can be many times the measured ones, above all on diamond, SiC and nitrides.", "warnings": ["Under this face, AlGaAs₂'s ordered cell has planes with unlike shares of Ga and Al, where a random alloy's are alike. So its bare levels and the values belong to this ordering and ending, and needn't be the alloy's.", "AlGaAs₂ is a small ordered cell, which stands for a crystal whose mixed atoms are usually disordered. Its gap and band edges may differ from a random one's by a few tenths of an eV.", "Nothing tests how far the two crystals would react in time, or whether this interface could be grown. Other faces, endings or oxygen contents can give very different values."], "substrate": {"formula": "AlGaAs2", "space_group": "P-4m2", "lattice_lengths_A": [3.996, 3.996, 5.672], "face": "(100)", "cells_in_the_ending": 1, "outer_planes_before_relaxing": "AlAs, GaAs at 2.0 Å", "on_the_relaxed_bare_face": "each element's outermost atom lies at a depth of 0.0 Å for As, 0.7 Å for Al and 2.1 Å for Ga", "hse06_gap_eV": 1.75, "r2scan_rvv10_gap_without_spin_orbit_coupling_eV": 1.46, "spin_orbit_coupling_included": true, "bare_ionisation_energy_eV": 5.4, "bare_electron_affinity_eV": 3.65}, "film": {"formula": "ScAl3", "space_group": "Pm-3m", "lattice_lengths_A": [4.079, 4.079, 4.079], "face": "(110)", "cells_in_the_ending": 1, "outer_planes_before_relaxing": "ScAl, Al₂ at 1.4 Å, ScAl at 2.9 Å", "on_the_relaxed_bare_face": "each element's outermost atom lies at a depth of 0.0 Å for Sc and 0.0 Å for Al", "note": "The lattice lengths are the unstrained crystal's, and the bare levels the strained film's.", "bare_work_function_eV": 3.51}, "fit": "1 cell of ScAl₃(110) on 1 of AlGaAs₂(100), with [001] along [010], in 22.7 Å² and 40 atoms; the film is strained by −1.7% and −2.1% in the plane and +1.2% along its normal", "values": {"electron_barrier_eV": 1.11, "hole_barrier_eV": 0.64, "work_of_separation_J_per_m2": 1.83, "shortest_distance_across_A": 2.61, "interface_dipole_eV": -1.26}, "standard_errors": {"work_of_separation_J_per_m2": 0.02, "interface_dipole_eV": 0.05, "shortest_distance_across_A": 0.03}, "definitions": {"electron_barrier_eV": "The substrate's conduction edge less the Fermi level.", "hole_barrier_eV": "The Fermi level less the substrate's valence edge.", "work_of_separation_J_per_m2": "The energy to part the interface into two relaxed slabs, with the film still strained.", "shortest_distance_across_A": "The shortest distance between an atom of the substrate and one of the film.", "interface_dipole_eV": "How far joining raises the film's levels against the substrate's, from where a common vacuum level puts them.", "standard_errors": "Rough allowances for tied endings, a field in a slab, charge in r²SCAN's bands or a semimetal's gap on the k-mesh. They aren't statistical, and leave out the method's own error."}, "search": ["the learned potential PET-MAD, with D3's dispersion, relaxed 32 placings of 4 pairs of endings, and has a work of separation of 1.99 J/m² for this one", "AlGaAs₂ ends, before relaxing and in one cell of its face, in AlAs, GaAs at 2.0 Å", "ScAl₃ ends, before relaxing and in one cell of its face, in ScAl, Al₂ at 1.4 Å, ScAl at 2.9 Å", "AlGaAs₂'s indices are on its ordered cell's axes, and its (100) is the (110) face of its parent zincblende"], "other_endings": ["in the same DFT with AlGaAs₂ ending in GaAs, AlAs at 2.0 Å, which ranks 0.04 J/m² behind: electron barrier 1.11 eV, hole barrier 0.64 eV, dipole −1.36 eV and work of separation 1.79 J/m², with a bare ionisation energy of 5.51 eV for AlGaAs₂ and Al–Ga nearest across (its joined cell's furthest atom, of Sc, moved 0.19 Å)", "in the same DFT with ScAl₃ ending in Al₂, ScAl at 1.4 Å, Al₂ at 2.9 Å, which ranks 0.48 J/m² behind: electron barrier 0.54 eV, hole barrier 1.21 eV, dipole −0.08 eV and work of separation 1.35 J/m², with a bare work function of 4.10 eV for ScAl₃ and Al–As nearest across (its joined cell's furthest atom, of Al, moved 0.29 Å)", "another pair of endings ties with the first, in this ranking or in the potential's alone, so its values could have come first"], "bonding": "shortest distance across 2.61 Å (Al–Al, the film's atom first); contacts within 1.17 times their covalent radii and 0.7 Å of both atoms' shortest: Al–Al 4.4 per nm² at 2.61 Å, Sc–As 8.8 per nm² at 2.90 Å, Sc–Al 4.4 per nm² at 2.98 Å", "structure": {"cell_A": [[3.996, 0.0, 0.0], [0.0, 5.672, 0.0], [0.0, 0.0, 48.0]], "symbols": "Ga As Al As Ga As Al As Ga As Al As Ga As Al As Ga As Al As Ga As Al As Al Al Sc Al Al Al Sc Al Al Al Sc Al Al Al Sc Al", "substrate_atoms": 24, "positions_from_the_learned_potential_A": [[3.99, 5.25, 7.36], [1.99, 4.08, 6.67], [2.0, 2.85, 8.8], [3.99, 1.43, 8.92], [0.0, 5.65, 10.92], [2.0, 4.22, 10.87], [2.0, 2.84, 12.89], [0.0, 1.42, 12.89], [0.0, 0.0, 14.89], [2.0, 4.25, 14.89], [2.0, 2.84, 16.89], [0.0, 1.42, 16.89], [0.0, 0.0, 18.89], [2.0, 4.25, 18.89], [2.0, 2.84, 20.89], [0.0, 1.42, 20.89], [0.0, 0.0, 22.88], [2.0, 4.25, 22.88], [1.99, 2.83, 24.87], [3.99, 1.42, 24.88], [0.0, 0.03, 26.9], [2.0, 4.27, 26.86], [2.0, 2.89, 28.85], [4.0, 1.34, 28.96], [4.0, 5.06, 41.33], [0.0, 2.1, 41.33], [2.0, 3.58, 39.86], [2.0, 0.75, 40.08], [0.0, 2.15, 38.47], [0.0, 5.02, 38.47], [2.0, 0.75, 36.99], [2.0, 3.58, 36.99], [0.0, 5.02, 35.51], [0.0, 2.15, 35.51], [2.0, 3.58, 34.14], [2.0, 0.74, 34.05], [0.0, 2.16, 32.63], [0.0, 5.03, 32.59], [2.0, 0.79, 30.96], [2.0, 3.64, 31.31]], "relaxed_positions_A": [[3.99, 5.25, 7.36], [1.99, 4.08, 6.67], [2.0, 2.85, 8.8], [3.99, 1.43, 8.92], [0.0, 5.65, 10.92], [2.0, 4.22, 10.87], [2.0, 2.84, 12.89], [0.0, 1.42, 12.89], [0.0, 0.0, 14.89], [2.0, 4.25, 14.89], [2.0, 2.84, 16.89], [0.0, 1.42, 16.89], [0.0, 0.0, 18.89], [2.0, 4.25, 18.89], [2.0, 2.84, 20.89], [0.0, 1.42, 20.89], [0.0, 0.0, 22.88], [2.0, 4.25, 22.88], [2.0, 2.82, 24.87], [4.0, 1.41, 24.88], [0.0, 0.01, 26.89], [2.0, 4.26, 26.85], [2.0, 2.88, 28.84], [4.0, 1.33, 28.94], [3.99, 5.07, 41.37], [-0.0, 2.12, 41.36], [2.0, 3.6, 39.89], [2.0, 0.77, 40.11], [0.0, 2.17, 38.5], [0.0, 5.04, 38.5], [2.0, 0.77, 37.03], [2.0, 3.6, 37.02], [0.0, 5.04, 35.54], [0.0, 2.17, 35.54], [2.0, 3.6, 34.15], [2.0, 0.77, 34.09], [0.0, 2.17, 32.64], [0.0, 5.04, 32.61], [2.0, 0.79, 30.97], [2.0, 3.64, 31.33]], "largest_force_eV_per_A": 0.016}, "run_times": ["structure search with the learned potential PET-MAD and D3 (40 atoms): 175 s on 16 vCPUs (AMD EPYC).", "r²SCAN+rVV10 potentials and edges of a bulk crystal in our DFT code (4 atoms): 7 s on 16 vCPUs (Intel Xeon).", "HSE06 band edges of a bulk crystal in our DFT code (4 atoms): 9 s on 16 vCPUs (AMD EPYC).", "r²SCAN+rVV10 relaxation of a slab in our DFT code, 7 runs (16 to 40 atoms): 18 to 86 s each on 16 vCPUs (AMD EPYC, Intel Xeon).", "r²SCAN+rVV10 single point of a slab in our DFT code, 7 runs (16 to 40 atoms): 8 to 78 s each on 16 vCPUs (AMD EPYC)."]}